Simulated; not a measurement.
{"material": "P-3m1 La₂O₃(01-11) on Cmcm BaZnOS(011)", "family": "junctions of semiconductors and insulators", "design": {"substrate": "BaZnOS", "film": "La2O3", "fit": 1}, "method": "One abrupt interface between two stoichiometric slabs in vacuum, at 0 K, with the film strained to the substrate. Indices are on the axes of each space group's standard setting. Each crystal was relaxed beforehand in r²SCAN+rVV10 in VASP. The learned potential PET-MAD ranked its faces and endings, and with D3 chose the arrangement, and but for magnetic metals and some other magnets set the film's thinning and inner displacements and each slab's far face, which DFT holds as they are. r²SCAN+rVV10 in our DFT code (PAW, 480 eV, dipole correction) relaxed up to 6 Å on each side of the interface, and the same atoms of each slab alone, for up to three pairs of endings. The values are those of the pair with the highest work of separation less the cost of its two cuts, which is the potential's less what the bare slabs gain in DFT. Band edges are those of the unstrained bulk crystals in HSE06, plus any spin–orbit shift from r²SCAN in VASP, lined up by the atoms' potentials in each slab's middle, and followed to the interface along any field there.", "check_against_measurements": {"summary": "The valence offsets were compared with published measurements on 103 pairs, whatever face was measured, and the conduction offsets on 40, many of them derived from measured gaps. They were 0.91 and 0.93 eV off (root mean square). Half of the valence offsets were within 0.38 eV, but 19 missed by over 1 eV, and the worst by 3.9 eV. Sorted afterwards, those with a face that is said to be made neutral by a partly filled plane, or with a warning of a field, did no better than predicting no change, and those with a gap of over 6 eV were about 1.2 eV off. The work and the dipole are unchecked. About a fifth of the library was added after this comparison: most of its magnets, ordered alloys and semimetals, every crystal of over 24 atoms, and those with Pr, Nd or a noble gas.", "properties": {"valence offset": {"bar": "missed, with a mean error in a change of 0.92 eV, against a bar of 0.35 and 1.76 for predicting no change", "least_change_taken_as_resolved": "0.95 eV"}, "conduction offset": {"bar": "missed, with a mean error in a change of 0.70 eV, against a bar of 0.35 and 1.42 for predicting no change", "least_change_taken_as_resolved": "0.95 eV"}}}, "known_limit": "Our DFT code often warns that a k-mesh, which is shifted off Γ, lacks the crystal's symmetry. For 107 bulk crystals with that warning, the HSE06 gaps were within 0.1 eV of VASP's. Its effect on the slabs is untested.", "warnings": ["Nothing tests how far the two crystals would react in time, or whether this interface could be grown. Other faces, endings or oxygen contents can give very different values."], "substrate": {"formula": "BaZnOS", "space_group": "Cmcm", "lattice_lengths_A": [3.932, 12.838, 6.094], "face": "(011)", "cells_in_the_ending": 1, "outer_planes_before_relaxing": "BaZn, S at 0.5 Å, O₂ at 0.8 Å, S at 1.1 Å", "on_the_relaxed_bare_face": "each element's outermost atom lies at a depth of 0.0 Å for S, 0.1 Å for Zn, 0.2 Å for Ba and 0.7 Å for O", "hse06_gap_eV": 3.38, "r2scan_rvv10_gap_without_spin_orbit_coupling_eV": 2.62, "spin_orbit_coupling_included": true, "bare_ionisation_energy_eV": 4.92, "bare_electron_affinity_eV": 1.54}, "film": {"formula": "La2O3", "space_group": "P-3m1", "lattice_lengths_A": [3.924, 3.924, 6.077], "face": "(01-11)", "cells_in_the_ending": 1, "outer_planes_before_relaxing": "O, LaO at 0.8 Å, La at 1.2 Å, O at 1.9 Å", "on_the_relaxed_bare_face": "each element's outermost atom lies at a depth of 0.0 Å for O and 0.6 Å for La", "note": "The lattice lengths are the unstrained crystal's, and the bare levels the strained film's.", "hse06_gap_eV": 5.27, "r2scan_rvv10_gap_without_spin_orbit_coupling_eV": 4.18, "spin_orbit_coupling_included": true, "bare_ionisation_energy_eV": 5.91, "bare_electron_affinity_eV": 0.64}, "fit": "2 cells of La₂O₃(01-11) on 1 of BaZnOS(011), with [2-1-10] along [100], in 55.9 Å² and 126 atoms; the film is strained by +2.1% and +0.2% in the plane and −0.8% along its normal", "values": {"valence_offset_eV": -1.37, "conduction_offset_eV": 0.52, "work_of_separation_J_per_m2": 0.91, "shortest_distance_across_A": 2.02, "interface_dipole_eV": -0.38, "alignment": "straddling (type I), with the lower conduction edge in BaZnOS and the higher valence edge in BaZnOS"}, "standard_errors": {}, "definitions": {"valence_offset_eV": "The film's valence edge less the substrate's.", "conduction_offset_eV": "The film's conduction edge less the substrate's.", "work_of_separation_J_per_m2": "The energy to part the interface into two relaxed slabs, with the film still strained.", "shortest_distance_across_A": "The shortest distance between an atom of the substrate and one of the film.", "interface_dipole_eV": "How far joining raises the film's levels against the substrate's, from where a common vacuum level puts them."}, "search": ["the learned potential PET-MAD, with D3's dispersion, relaxed 32 placings, and has a work of separation of 1.00 J/m² for this one", "BaZnOS ends, before relaxing and in one cell of its face, in BaZn, S at 0.5 Å, O₂ at 0.8 Å, S at 1.1 Å", "La₂O₃ ends, before relaxing and in one cell of its face, in O, LaO at 0.8 Å, La at 1.2 Å, O at 1.9 Å"], "other_endings": [], "bonding": "shortest distance across 2.02 Å (O–Zn, the film's atom first); contacts within 1.17 times their covalent radii and 0.7 Å of both atoms' shortest: O–Zn 1.8 per nm² at 2.02 Å, La–O 3.6 per nm² at 2.64–2.80 Å, O–Ba 3.6 per nm² at 2.64–2.73 Å, La–S 1.8 per nm² at 3.03 Å", "structure": {"cell_A": [[3.932, 0.0, 0.0], [0.0, 14.211, 0.0], [0.0, 0.0, 51.84]], "symbols": "Zn Ba S O O S Ba Zn Zn Ba S O O S Ba Zn Zn Ba S O O S Ba Zn Zn Ba S O O S Ba Zn Zn Ba S O O S Ba Zn Zn Ba S O O S Ba Zn Zn Ba S O O S Ba Zn O La O La O O La O La O O La O La O O La O La O O La O La O O La O La O O La O La O O La O La O O La O La O O La O La O O La O La O O La O La O O La O La O O La O La O", "substrate_atoms": 56, "positions_from_the_learned_potential_A": [[0.0, 4.5, 6.78], [0.0, 11.6, 6.85], [1.97, 3.31, 6.72], [1.96, 13.23, 7.33], [0.0, 6.12, 7.68], [1.97, 9.2, 7.49], [0.0, 1.1, 8.05], [0.0, 8.02, 8.03], [1.96, 12.95, 9.27], [1.97, 5.76, 9.32], [3.93, 11.87, 9.87], [3.93, 7.76, 10.08], [1.96, 0.55, 10.02], [3.93, 3.39, 10.32], [1.97, 9.51, 10.82], [1.97, 2.34, 10.89], [3.93, 7.19, 11.98], [3.93, 14.2, 12.03], [1.97, 6.09, 12.5], [1.97, 1.88, 12.82], [0.0, 8.98, 12.82], [1.97, 11.88, 13.13], [0.0, 3.77, 13.6], [0.0, 10.78, 13.65], [1.97, 1.39, 14.73], [1.97, 8.4, 14.78], [0.0, 0.29, 15.26], [0.0, 10.29, 15.57], [1.97, 3.18, 15.57], [0.0, 6.08, 15.88], [1.97, 12.18, 16.36], [1.97, 4.98, 16.4], [3.93, 9.8, 17.49], [3.93, 2.6, 17.53], [1.97, 8.7, 18.01], [1.97, 4.49, 18.32], [0.0, 11.6, 18.32], [1.97, 0.28, 18.63], [0.0, 6.38, 19.11], [0.0, 13.39, 19.16], [1.98, 4.02, 20.24], [1.96, 11.07, 20.28], [0.02, 2.94, 20.78], [0.0, 12.91, 21.09], [1.96, 5.81, 21.1], [3.87, 8.69, 21.18], [2.01, 0.62, 21.89], [1.89, 7.62, 21.84], [0.05, 12.52, 23.07], [3.9, 5.27, 23.08], [1.99, 11.36, 23.5], [1.81, 7.33, 23.81], [3.87, 0.13, 23.75], [2.24, 2.97, 24.23], [3.76, 9.04, 24.19], [0.43, 1.71, 24.68], [1.15, 0.39, 45.12], [3.12, 13.5, 44.56], [1.15, 11.37, 44.1], [3.12, 9.6, 43.97], [1.15, 8.46, 43.36], [3.12, 12.99, 42.3], [1.15, 11.82, 41.69], [3.12, 9.87, 41.46], [3.12, 0.89, 41.08], [1.15, 13.97, 40.46], [1.16, 11.31, 39.37], [3.12, 10.14, 38.72], [3.12, 1.13, 38.45], [1.16, 13.43, 38.18], [3.12, 12.27, 37.53], [3.12, 9.61, 36.42], [3.12, 1.34, 35.77], [1.15, 13.65, 35.5], [3.12, 11.74, 35.24], [1.15, 10.57, 34.59], [3.12, 0.82, 33.48], [1.16, 13.86, 32.83], [3.12, 11.95, 32.56], [1.16, 10.05, 32.29], [3.12, 8.88, 31.64], [1.03, 13.37, 30.55], [3.01, 12.24, 29.98], [1.11, 10.31, 29.68], [0.97, 1.24, 29.31], [2.95, 0.13, 28.72], [3.03, 11.63, 27.79], [1.1, 10.6, 27.2], [3.05, 8.82, 26.71], [2.97, 13.69, 26.36], [0.99, 12.59, 26.16], [3.12, 7.5, 45.12], [1.15, 6.4, 44.56], [3.12, 4.26, 44.1], [1.15, 2.49, 43.97], [3.12, 1.35, 43.36], [1.15, 5.88, 42.3], [3.12, 4.71, 41.69], [1.15, 2.77, 41.46], [1.15, 7.99, 41.08], [3.12, 6.87, 40.46], [3.12, 4.2, 39.37], [1.16, 3.03, 38.72], [1.15, 8.23, 38.45], [3.12, 6.33, 38.18], [1.15, 5.16, 37.53], [1.16, 2.51, 36.42], [1.16, 8.45, 35.77], [3.12, 6.54, 35.5], [1.16, 4.64, 35.24], [3.12, 3.47, 34.59], [1.16, 7.92, 33.48], [3.12, 6.75, 32.83], [1.15, 4.85, 32.56], [3.12, 2.94, 32.29], [1.15, 1.78, 31.64], [3.18, 6.27, 30.52], [1.22, 5.12, 29.91], [3.34, 3.29, 29.57], [3.18, 8.38, 29.36], [1.21, 7.27, 28.67], [1.45, 4.64, 27.61], [3.41, 3.61, 26.96], [0.59, 1.5, 26.68], [1.63, 6.73, 26.37], [3.58, 5.66, 25.73]], "relaxed_positions_A": [[0.0, 4.5, 6.78], [0.0, 11.6, 6.85], [1.97, 3.31, 6.72], [1.96, 13.23, 7.33], [0.0, 6.12, 7.68], [1.97, 9.2, 7.49], [0.0, 1.1, 8.05], [0.0, 8.02, 8.03], [1.96, 12.95, 9.27], [1.97, 5.76, 9.32], [3.93, 11.87, 9.87], [3.93, 7.76, 10.08], [1.96, 0.55, 10.02], [3.93, 3.39, 10.32], [1.97, 9.51, 10.82], [1.97, 2.34, 10.89], [3.93, 7.19, 11.98], [3.93, 14.2, 12.03], [1.97, 6.09, 12.5], [1.97, 1.88, 12.82], [0.0, 8.98, 12.82], [1.97, 11.88, 13.13], [0.0, 3.77, 13.6], [0.0, 10.78, 13.65], [1.97, 1.39, 14.73], [1.97, 8.4, 14.78], [0.0, 0.29, 15.26], [0.0, 10.29, 15.57], [1.97, 3.18, 15.57], [0.0, 6.08, 15.88], [1.97, 12.18, 16.36], [1.97, 4.98, 16.4], [3.93, 9.8, 17.49], [3.93, 2.6, 17.53], [1.97, 8.7, 18.01], [1.97, 4.49, 18.32], [0.0, 11.6, 18.32], [1.97, 0.28, 18.63], [0.0, 6.38, 19.11], [0.0, 13.39, 19.16], [1.98, 4.02, 20.24], [1.96, 11.07, 20.27], [0.02, 2.94, 20.78], [0.01, 12.92, 21.09], [1.97, 5.8, 21.11], [3.87, 8.69, 21.19], [2.02, 0.61, 21.89], [1.9, 7.61, 21.84], [0.05, 12.51, 23.07], [3.91, 5.27, 23.07], [2.0, 11.35, 23.5], [1.8, 7.32, 23.81], [3.86, 0.11, 23.78], [2.26, 2.96, 24.22], [3.77, 9.03, 24.19], [0.45, 1.69, 24.68], [1.14, 0.45, 45.17], [3.1, 13.56, 44.61], [1.14, 11.42, 44.15], [3.1, 9.65, 44.01], [1.14, 8.51, 43.4], [3.11, 13.04, 42.34], [1.14, 11.87, 41.73], [3.1, 9.93, 41.51], [3.1, 0.94, 41.12], [1.14, 14.03, 40.5], [1.14, 11.36, 39.41], [3.11, 10.19, 38.76], [3.11, 1.18, 38.49], [1.14, 13.49, 38.22], [3.11, 12.32, 37.57], [3.11, 9.67, 36.47], [3.11, 1.4, 35.82], [1.14, 13.7, 35.55], [3.11, 11.79, 35.28], [1.14, 10.63, 34.63], [3.11, 0.87, 33.52], [1.14, 13.91, 32.87], [3.11, 12.01, 32.6], [1.14, 10.1, 32.34], [3.11, 8.93, 31.69], [1.05, 13.39, 30.6], [3.02, 12.25, 29.99], [1.09, 10.33, 29.7], [0.99, 1.26, 29.34], [2.96, 0.15, 28.73], [3.02, 11.6, 27.8], [1.09, 10.58, 27.2], [3.04, 8.8, 26.72], [2.97, 13.69, 26.36], [0.98, 12.58, 26.17], [3.1, 7.55, 45.17], [1.14, 6.45, 44.61], [3.1, 4.32, 44.15], [1.14, 2.55, 44.01], [3.1, 1.41, 43.4], [1.14, 5.93, 42.34], [3.11, 4.77, 41.73], [1.14, 2.82, 41.51], [1.14, 8.05, 41.12], [3.1, 6.92, 40.5], [3.11, 4.25, 39.41], [1.14, 3.09, 38.76], [1.14, 8.29, 38.49], [3.11, 6.38, 38.22], [1.14, 5.21, 37.57], [1.14, 2.56, 36.47], [1.14, 8.5, 35.82], [3.11, 6.6, 35.55], [1.14, 4.69, 35.28], [3.11, 3.52, 34.63], [1.14, 7.97, 33.52], [3.11, 6.81, 32.87], [1.14, 4.9, 32.6], [3.11, 3.0, 32.34], [1.14, 1.83, 31.69], [3.16, 6.27, 30.57], [1.2, 5.13, 29.92], [3.28, 3.29, 29.6], [3.16, 8.4, 29.4], [1.19, 7.29, 28.69], [1.42, 4.61, 27.63], [3.37, 3.58, 26.97], [0.64, 1.51, 26.68], [1.59, 6.72, 26.37], [3.54, 5.65, 25.75]], "largest_force_eV_per_A": 0.014}, "run_times": ["structure search with the learned potential PET-MAD and D3 (126 atoms): 165 s on 16 vCPUs (Intel Xeon).", "r²SCAN+rVV10 potentials and edges of a bulk crystal in our DFT code, 2 runs (5 to 8 atoms): 6 to 7 s each on 16 vCPUs (AMD EPYC, Intel Xeon).", "HSE06 band edges of a bulk crystal in our DFT code, 2 runs (5 to 8 atoms): 7 to 10 s each on 16 vCPUs (AMD EPYC).", "r²SCAN+rVV10 relaxation of a slab in our DFT code, 3 runs (56 to 126 atoms): 58 to 344 s each on 16 vCPUs (AMD EPYC).", "r²SCAN+rVV10 single point of a slab in our DFT code, 3 runs (56 to 126 atoms): 27 to 166 s each on 16 vCPUs (AMD EPYC, Intel Xeon)."]}